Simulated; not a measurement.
{"formula": "Ag2ZnGeSe4", "space_group": "I-4", "property": "second-order optical susceptibility", "method": {"name": "r²SCAN perturbation theory to third order, for the electrons at low frequency with the ions held", "program": "The DFT code, with our own scripts for the figures over directions", "known_error": "The error of these figures isn't known, since our tests against measurement counted no such run."}, "notes": ["The response has local fields but no excitons, and keeps r²SCAN's own gap, which is about 0.7 eV on its k-mesh, though a mesh can miss the band edges.", "The remaining notes are on the crystal's structure and ground state.", "r²SCAN puts Cu's and Ag's filled d levels too high, so such a compound's gap is typically 0.6 to 1.1 eV too narrow, and can close."], "caution": "Some of these results are doubtful; see the notes after them.", "structure": {"cell": {"a": 6.005, "c": 11.012}, "sites": [["Ag", "2a", 0, 0, 0], ["Ag", "2c", 0, 0.5, 0.25], ["Zn", "2b", 0, 0, 0.5], ["Ge", "2d", 0, 0.5, 0.75], ["Se", "8g", 0.2171, 0.2576, 0.6261]], "relaxed_in": "r²SCAN", "starting_structure": "a guess, made by putting other elements into another crystal's structure, and relaxing or resizing it with learned potentials"}, "values": {"powder_d_pm_per_V": null, "largest_d_with_pump_and_harmonic_polarised_alike_pm_per_V": null}, "ground_state": {"method": "r²SCAN", "program": "dft", "energy_above_hull_meV_per_atom": 0, "magnetic_order": "none"}, "notes_on_the_results": {"notes": ["This run failed a check, so its figures are only in these notes, as calculated, and aren't given as values. In r²SCAN the least direct gap is only 0.68 eV, under our limit of 0.7 eV, below which a response of third order depends strongly on the gap, and may not be converged.", "d = χ⁽²⁾/2 in pm/V, with x, y and z along a, b and c: d₁₄ = +77.0, d₃₁ = +5.34, and symmetry gives the rest.", "Kurtz and Perry's root mean square over orientations, as for a powder, is 65.3 pm/V. With the pump and its harmonic polarised alike, d reaches 89.2 pm/V, at θ = 55° from z and φ = 43° from x.", "The electrons' refractive index at low frequency is 2.892 for light polarised across c and 2.896 along it. Miller's ratio, the powder's d over the cube of the mean susceptibility of 7.37, is 0.163 pm/V. The run bounds its own numerical error at 0.01 pm/V in an entry of d."]}, "run_times": {"this_property": ["r²SCAN DFPT Raman tensors and χ⁽²⁾ with their ground state (8 atoms, 4×4×4 k-mesh, 7×7×7 k-mesh for the density and further k-points of its own for the field's response): 24 min on 16 vCPUs (AMD EPYC)."]}}